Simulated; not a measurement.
{"series": "Ordered monolayers: R–PO(OH)₂ → RPO₃H* + H*; bare rutile SnO₂(110); 4.66 molecules per nm²", "what_changes": "the tail", "about": "These values are gathered from the members' own records, and the series may have further members that aren't given here. A pair of members is compared in the methods that have both. The methods disagree on it if two put it in opposite orders, each by more than any stated margin, and it's otherwise too close to tell if one is within that margin. Signs are counted likewise. A percentage is null where the mean size is within the margin. Agreement between methods doesn't show that they're right.", "quantities": [{"quantity": "the energy of the equation, per molecule, in eV", "methods_and_checks": ["Plane-wave PAW DFT in VASP 6.6.1, at 0 K with no vibrations. rev-vdW-DF2 relaxed the structures, and r²SCAN+rVV10, optB88-vdW and BEEF-vdW are single points on those. These calculations missed our marks against measured monolayers, as their changes of work function are off by 69 to 87%, mostly too negative, and their energies are unchecked. A second, harder search of 55 random layers found a packing over 0.1 eV lower for 3 of them, by up to 0.3 eV (16%). It moved their changes of work function, which depend strongly on the packing, by about 0.14 eV (12%) on average, and by up to 1.6 eV."], "members": [{"member": "R = ethyl", "note": "Not every molecule has a bond to the face, going by distances.", "rev-vdW-DF2": -2.66, "r²SCAN+rVV10": -2.98, "optB88-vdW": -2.85, "BEEF-vdW": -2.12}, {"member": "R = butyl", "note": "Not every molecule has a bond to the face, going by distances. Protons moved as it relaxed. In each cell the molecules have given 1 to the face, where by the equation they give 2. The values are of the relaxed structure.", "rev-vdW-DF2": -2.82, "r²SCAN+rVV10": -3.15, "optB88-vdW": -3.08, "BEEF-vdW": -2.26}, {"member": "R = phenyl", "note": "Not every molecule has a bond to the face, going by distances. Protons moved as it relaxed. In each cell the molecules have given 1 to the face, where by the equation they give 2. The values are of the relaxed structure.", "rev-vdW-DF2": -2.74, "r²SCAN+rVV10": -3.09, "optB88-vdW": -3.01, "BEEF-vdW": -2.11}, {"member": "R = benzyl", "note": "Not every molecule has a bond to the face, going by distances. A proton has passed between the cell's heads, which hold 0 and 2 acidic H, so the equation gives only their average form. The layer closes the slab's gap, so electrons pass between the molecules and the slab. These functionals' gaps are too small, so the change of work function may be far off: for a thiol on SnO₂ that transfer made about 1 eV (40%) of it.", "rev-vdW-DF2": -2.81, "r²SCAN+rVV10": -3.15, "optB88-vdW": -3.12, "BEEF-vdW": -2.22}, {"member": "R = octyl", "note": "Not every molecule has a bond to the face, going by distances. A proton has passed between the cell's heads, which hold 0 and 2 acidic H, so the equation gives only their average form.", "rev-vdW-DF2": -3.13, "r²SCAN+rVV10": -3.45, "optB88-vdW": -3.53, "BEEF-vdW": -2.56}, {"member": "R = 11-aminoundecyl", "note": "Not every molecule has a bond to the face, going by distances. A proton has passed between the cell's heads, which hold 0 and 2 acidic H, so the equation gives only their average form.", "rev-vdW-DF2": -3.52, "r²SCAN+rVV10": -3.85, "optB88-vdW": -4.05, "BEEF-vdW": -2.8}, {"member": "R = 11-hydroxyundecyl", "note": "Not every molecule has a bond to the face, going by distances. A proton has passed between the cell's heads, which hold 0 and 2 acidic H, so the equation gives only their average form.", "rev-vdW-DF2": -3.53, "r²SCAN+rVV10": -3.87, "optB88-vdW": -4.06, "BEEF-vdW": -2.83}, {"member": "R = undec-10-enyl", "note": "Not every molecule has a bond to the face, going by distances. Protons moved as it relaxed. In each cell the molecules have given 1 to the face, where by the equation they give 2. The values are of the relaxed structure.", "rev-vdW-DF2": -3.32, "r²SCAN+rVV10": -3.67, "optB88-vdW": -3.82, "BEEF-vdW": -2.58}, {"member": "R = undecyl", "note": "Not every molecule has a bond to the face, going by distances. A proton has passed between the cell's heads, which hold 0 and 2 acidic H, so the equation gives only their average form.", "rev-vdW-DF2": -3.38, "r²SCAN+rVV10": -3.71, "optB88-vdW": -3.89, "BEEF-vdW": -2.7}, {"member": "R = 12,12,12-trifluorododecyl", "note": "Not every molecule has a bond to the face, going by distances.", "rev-vdW-DF2": -3.44, "r²SCAN+rVV10": -3.83, "optB88-vdW": -4.03, "BEEF-vdW": -2.7}, {"member": "R = biphenyl-4-yl", "note": "Not every molecule has a bond to the face, going by distances. Protons moved as it relaxed. In each cell the molecules have given 1 to the face, where by the equation they give 2. The values are of the relaxed structure.", "rev-vdW-DF2": -3.1, "r²SCAN+rVV10": -3.47, "optB88-vdW": -3.51, "BEEF-vdW": -2.35}, {"member": "R = dodecyl", "note": "Not every molecule has a bond to the face, going by distances.", "rev-vdW-DF2": -3.45, "r²SCAN+rVV10": -3.8, "optB88-vdW": -4.0, "BEEF-vdW": -2.68}, {"member": "R = octadecyl", "note": "Not every molecule has a bond to the face, going by distances. Protons moved as it relaxed. In each cell the molecules have given 1 to the face, where by the equation they give 2. The values are of the relaxed structure.", "rev-vdW-DF2": -3.99, "r²SCAN+rVV10": -4.35, "optB88-vdW": -4.76, "BEEF-vdW": -3.07}], "agreement": {"margin": 0.1, "all methods": {"on_each_member's_sign": {"agree": 13, "disagree": 0}, "on_each_pair's_order": {"agree": 59, "disagree": 0, "too_close_to_tell": 19}}, "r²SCAN+rVV10 against rev-vdW-DF2": {"on_each_member's_sign": {"agree": 13, "disagree": 0}, "on_each_pair's_order": {"agree": 64, "disagree": 0, "too_close_to_tell": 14}, "mean_difference": -0.345, "mean_absolute_difference_as_percent_of_the_mean_size": 10.7, "mean_absolute_difference_in_changes_between_members_as_percent_of_their_mean_size": 5.1}, "optB88-vdW against rev-vdW-DF2": {"on_each_member's_sign": {"agree": 13, "disagree": 0}, "on_each_pair's_order": {"agree": 64, "disagree": 0, "too_close_to_tell": 14}, "mean_difference": -0.448, "mean_absolute_difference_as_percent_of_the_mean_size": 13.9, "mean_absolute_difference_in_changes_between_members_as_percent_of_their_mean_size": 41.3}, "BEEF-vdW against rev-vdW-DF2": {"on_each_member's_sign": {"agree": 13, "disagree": 0}, "on_each_pair's_order": {"agree": 59, "disagree": 0, "too_close_to_tell": 19}, "mean_difference": 0.685, "mean_absolute_difference_as_percent_of_the_mean_size": 21.3, "mean_absolute_difference_in_changes_between_members_as_percent_of_their_mean_size": 27.1}}}, {"quantity": "the change of work function, in eV", "methods_and_checks": ["Plane-wave PAW DFT in VASP 6.6.1, at 0 K with no vibrations. rev-vdW-DF2 relaxed the structures, and r²SCAN+rVV10, optB88-vdW and BEEF-vdW are single points on those. These calculations missed our marks against measured monolayers, as their changes of work function are off by 69 to 87%, mostly too negative, and their energies are unchecked. A second, harder search of 55 random layers found a packing over 0.1 eV lower for 3 of them, by up to 0.3 eV (16%). It moved their changes of work function, which depend strongly on the packing, by about 0.14 eV (12%) on average, and by up to 1.6 eV."], "members": [{"member": "R = ethyl", "note": "Not every molecule has a bond to the face, going by distances.", "rev-vdW-DF2": -2.02, "r²SCAN+rVV10": -2.07, "optB88-vdW": -2.02, "BEEF-vdW": -1.94}, {"member": "R = butyl", "note": "Not every molecule has a bond to the face, going by distances. Protons moved as it relaxed. In each cell the molecules have given 1 to the face, where by the equation they give 2. The values are of the relaxed structure.", "rev-vdW-DF2": -2.18, "r²SCAN+rVV10": -2.22, "optB88-vdW": -2.17, "BEEF-vdW": -2.1}, {"member": "R = phenyl", "note": "Not every molecule has a bond to the face, going by distances. Protons moved as it relaxed. In each cell the molecules have given 1 to the face, where by the equation they give 2. The values are of the relaxed structure.", "rev-vdW-DF2": -2.41, "r²SCAN+rVV10": -2.47, "optB88-vdW": -2.41, "BEEF-vdW": -2.35}, {"member": "R = benzyl", "note": "Not every molecule has a bond to the face, going by distances. A proton has passed between the cell's heads, which hold 0 and 2 acidic H, so the equation gives only their average form. The layer closes the slab's gap, so electrons pass between the molecules and the slab. These functionals' gaps are too small, so the change of work function may be far off: for a thiol on SnO₂ that transfer made about 1 eV (40%) of it.", "rev-vdW-DF2": -1.28, "r²SCAN+rVV10": -0.91, "optB88-vdW": -1.29, "BEEF-vdW": -1.17}, {"member": "R = octyl", "note": "Not every molecule has a bond to the face, going by distances. A proton has passed between the cell's heads, which hold 0 and 2 acidic H, so the equation gives only their average form.", "rev-vdW-DF2": -1.59, "r²SCAN+rVV10": -1.63, "optB88-vdW": -1.59, "BEEF-vdW": -1.52}, {"member": "R = 11-aminoundecyl", "note": "Not every molecule has a bond to the face, going by distances. A proton has passed between the cell's heads, which hold 0 and 2 acidic H, so the equation gives only their average form.", "rev-vdW-DF2": -1.77, "r²SCAN+rVV10": -1.75, "optB88-vdW": -1.75, "BEEF-vdW": -1.62}, {"member": "R = 11-hydroxyundecyl", "note": "Not every molecule has a bond to the face, going by distances. A proton has passed between the cell's heads, which hold 0 and 2 acidic H, so the equation gives only their average form.", "rev-vdW-DF2": -1.02, "r²SCAN+rVV10": -1.06, "optB88-vdW": -1.01, "BEEF-vdW": -0.94}, {"member": "R = undec-10-enyl", "note": "Not every molecule has a bond to the face, going by distances. Protons moved as it relaxed. In each cell the molecules have given 1 to the face, where by the equation they give 2. The values are of the relaxed structure.", "rev-vdW-DF2": -1.78, "r²SCAN+rVV10": -1.81, "optB88-vdW": -1.78, "BEEF-vdW": -1.71}, {"member": "R = undecyl", "note": "Not every molecule has a bond to the face, going by distances. A proton has passed between the cell's heads, which hold 0 and 2 acidic H, so the equation gives only their average form.", "rev-vdW-DF2": -1.46, "r²SCAN+rVV10": -1.49, "optB88-vdW": -1.46, "BEEF-vdW": -1.38}, {"member": "R = 12,12,12-trifluorododecyl", "note": "Not every molecule has a bond to the face, going by distances.", "rev-vdW-DF2": -0.25, "r²SCAN+rVV10": -0.27, "optB88-vdW": -0.24, "BEEF-vdW": -0.16}, {"member": "R = biphenyl-4-yl", "note": "Not every molecule has a bond to the face, going by distances. Protons moved as it relaxed. In each cell the molecules have given 1 to the face, where by the equation they give 2. The values are of the relaxed structure.", "rev-vdW-DF2": -2.57, "r²SCAN+rVV10": -2.64, "optB88-vdW": -2.58, "BEEF-vdW": -2.51}, {"member": "R = dodecyl", "note": "Not every molecule has a bond to the face, going by distances.", "rev-vdW-DF2": -2.1, "r²SCAN+rVV10": -2.14, "optB88-vdW": -2.09, "BEEF-vdW": -2.03}, {"member": "R = octadecyl", "note": "Not every molecule has a bond to the face, going by distances. Protons moved as it relaxed. In each cell the molecules have given 1 to the face, where by the equation they give 2. The values are of the relaxed structure.", "rev-vdW-DF2": -2.1, "r²SCAN+rVV10": -2.14, "optB88-vdW": -2.1, "BEEF-vdW": -2.03}], "agreement": {"margin": 0.3, "all methods": {"on_each_member's_sign": {"agree": 12, "disagree": 0, "too_close_to_tell": 1}, "on_each_pair's_order": {"agree": 60, "disagree": 0, "too_close_to_tell": 18}}, "r²SCAN+rVV10 against rev-vdW-DF2": {"on_each_member's_sign": {"agree": 12, "disagree": 0, "too_close_to_tell": 1}, "on_each_pair's_order": {"agree": 61, "disagree": 0, "too_close_to_tell": 17}, "mean_difference": -0.00538, "mean_absolute_difference_as_percent_of_the_mean_size": 3.8, "mean_absolute_difference_in_changes_between_members_as_percent_of_their_mean_size": 11.6}, "optB88-vdW against rev-vdW-DF2": {"on_each_member's_sign": {"agree": 12, "disagree": 0, "too_close_to_tell": 1}, "on_each_pair's_order": {"agree": 60, "disagree": 0, "too_close_to_tell": 18}, "mean_difference": 0.00308, "mean_absolute_difference_as_percent_of_the_mean_size": 0.4, "mean_absolute_difference_in_changes_between_members_as_percent_of_their_mean_size": 1.3}, "BEEF-vdW against rev-vdW-DF2": {"on_each_member's_sign": {"agree": 12, "disagree": 0, "too_close_to_tell": 1}, "on_each_pair's_order": {"agree": 61, "disagree": 0, "too_close_to_tell": 17}, "mean_difference": 0.0823, "mean_absolute_difference_as_percent_of_the_mean_size": 4.7, "mean_absolute_difference_in_changes_between_members_as_percent_of_their_mean_size": 3.4}}}]}